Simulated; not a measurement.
{"property": "ideal tensile strength", "host": "TaN", "host_structure": "rock-salt", "load": "tension along [1 1 1]", "series": ["Ideal strengths of rock-salt TaN", "The ideal strength of rock-salt crystals in tension along [1 1 1]"], "definition": "The crystal is stretched along [1 1 1], which is z, with its atoms and the other five stresses relaxed. The x axis is along [1 -1 0]. The ideal strength is the first peak of the true stress against the engineering strain, along a path that keeps the cell's periodicity and the symmetry that the load leaves. It is an upper bound for a crystal with no defects, and real ones usually fail far below it.", "method": "r²SCAN, PBEsol and RPBE each relaxed the crystal and followed its own path, in VASP 6.6.1 (a patched build), in a cell of 2 atoms with 6,859 k-points and Methfessel–Paxton smearing of 0.2 eV. All values are from plane waves to 600 eV and the PAW datasets Ta_sv_GW and N_GW_new. Stresses were corrected for the basis's Pulay stress. An optimiser of ours relaxed whatever the load's symmetry leaves free, until what was left should change the stress by about 1% or 0.02 GPa, though a point, even the peak, can be some 6% high where the crystal is about to give way. The highest point was then nudged, within that symmetry, and relaxed again more tightly. A fall of under 2% or 0.12 GPa isn't counted as a peak. The peak is the highest calculated point, so its strain can be off by half a step, and its stress can be about 2% low. The runs had no spin, and at the highest stress a start from parallel moments found no lower state. There is no spin–orbit coupling, zero-point motion or temperature.", "known_errors": "On the cases calculated so far, the main method missed its check against published measurements, most of them taken from abstracts or at second hand: the limit in tension should be at least the strength of the best whiskers, nanowires and sheets, and was 2.4 times that at the median of 31 axes. But it was over 10% below in 5, mostly fcc metals along [1 1 0], whose measurements are themselves doubtful. Over all, the order was right in 84% of the pairs whose measurements differ by over 30%. In a sample of cases, a finer k-mesh with less smearing moved most peaks by under 1%, but several metals' by up to 7%. Where a curve pauses, the mesh can also decide whether that pause counts as the first peak, and so change the value severalfold. Single points in a second code, our DFT code, on the same structures gave most peak stresses within 2%, and all over 1 GPa within 6%. A metal's first slope is less certain than its peak. ", "doubts": ["Some of these results are doubtful; see the notes after them."], "peak_stress_GPa": {"r2SCAN": 105.3, "PBEsol": 104.7, "RPBE": 91.7}, "agreement": "The methods span 13.6 GPa, or 14% of their mean size.", "strain_at_the_peak_percent": {"r2SCAN": 52.5, "PBEsol": 52.5, "RPBE": 50.0}, "how_the_path_ends": {"r2SCAN, PBEsol and RPBE": "The stress passes through a smooth peak."}, "earlier_instability": "Whether a distortion that the path forbids sets in earlier wasn't tested.", "peak_stress_over_modulus_under_this_load_r2SCAN": 0.809, "unstrained_crystal": {"space_group": "Fm-3m (225)", "conventional_cell_to_which_the_indices_refer": {"r2SCAN": {"a_ang": 4.396}, "PBEsol": {"a_ang": 4.377}, "RPBE": {"a_ang": 4.439}}, "modulus_under_this_load_from_the_elastic_constants_r2SCAN_GPa": 130, "the_same_from_a_parabola_through_the_path's_first_three_points_r2SCAN_GPa": 126, "structure_r2SCAN": {"cell_ang": [[-1.554, -0.897, 2.538], [1.554, -0.897, 2.538], [0.0, 1.795, 2.538]], "atoms_ang": ["Ta 0.000 0.000 0.000", "N 0.000 0.000 3.807"]}}, "path_r2SCAN": {"columns": ["strain_percent", "stress_GPa", "energy_meV_per_atom", "volume_change_percent", "strain_along_x_percent", "strain_along_y_percent", "the_Ta–N_bond_that_stretches_most_ang"], "rows": ["0.0 | 0.0 | 0.0 | 0.0 | 0.0 | 0.0 | 2.198", "1.0 | 1.25 | 0.4 | 0.1 | -0.4 | -0.4 | 2.199", "2.5 | 3.1 | 2.5 | 0.3 | -1.1 | -1.1 | 2.201", "5.0 | 6.54 | 10.1 | 0.7 | -2.1 | -2.1 | 2.206", "7.5 | 9.77 | 23.1 | 1.1 | -3.0 | -3.0 | 2.212", "10.0 | 11.9 | 39.9 | 1.5 | -3.9 | -3.9 | 2.218", "12.5 | 14.1 | 59.2 | 1.9 | -4.8 | -4.8 | 2.226", "15.0 | 19.0 | 83.5 | 2.5 | -5.6 | -5.6 | 2.236", "17.5 | 26.1 | 116.1 | 3.4 | -6.2 | -6.2 | 2.249", "20.0 | 34.8 | 160.1 | 4.5 | -6.7 | -6.7 | 2.264", "22.5 | 44.1 | 216.7 | 5.8 | -7.1 | -7.1 | 2.28", "25.0 | 53.5 | 286.3 | 7.3 | -7.4 | -7.4 | 2.298", "27.5 | 62.5 | 368.5 | 8.9 | -7.6 | -7.6 | 2.317", "30.0 | 70.6 | 462.5 | 10.5 | -7.8 | -7.8 | 2.337", "32.5 | 77.9 | 566.8 | 12.1 | -8.0 | -8.0 | 2.356", "35.0 | 84.7 | 680.7 | 13.8 | -8.2 | -8.2 | 2.377", "37.5 | 90.7 | 803.2 | 15.8 | -8.2 | -8.2 | 2.399", "40.0 | 95.7 | 933.3 | 17.7 | -8.3 | -8.3 | 2.422", "42.5 | 99.6 | 1069.4 | 19.7 | -8.4 | -8.4 | 2.444", "45.0 | 102.6 | 1210.1 | 21.6 | -8.4 | -8.4 | 2.467", "47.5 | 104.4 | 1354.0 | 23.5 | -8.5 | -8.5 | 2.49", "50.0 | 105.3 | 1499.5 | 25.4 | -8.6 | -8.6 | 2.513", "52.5 | 105.3 | 1645.3 | 27.2 | -8.7 | -8.7 | 2.536", "55.0 | 104.6 | 1790.3 | 29.1 | -8.7 | -8.7 | 2.559", "57.5 | 103.4 | 1933.9 | 31.0 | -8.8 | -8.8 | 2.583", "60.0 | 101.6 | 2075.1 | 32.9 | -8.9 | -8.9 | 2.607"]}, "path_PBEsol_strain_percent_and_stress_GPa": "0.0 0.0; 1.0 1.56; 2.5 3.95; 5.0 8.25; 7.5 12.2; 10.0 14.9; 12.5 17.1; 15.0 21.6; 17.5 28.2; 20.0 36.3; 22.5 45.1; 25.0 54.0; 27.5 62.5; 30.0 70.3; 32.5 77.4; 35.0 84.0; 37.5 89.9; 40.0 94.8; 42.5 98.7; 45.0 101.7; 47.5 103.6; 50.0 104.5; 52.5 104.7; 55.0 104.2; 57.5 103.0; 60.0 100.7", "path_RPBE_strain_percent_and_stress_GPa": "0.0 0.0; 1.0 1.28; 2.5 3.23; 5.0 6.77; 7.5 10.0; 10.0 12.3; 12.5 14.3; 15.0 18.6; 17.5 24.7; 20.0 32.3; 22.5 40.4; 25.0 48.5; 27.5 56.2; 30.0 63.2; 32.5 69.4; 35.0 75.1; 37.5 80.1; 40.0 84.2; 42.5 87.4; 45.0 89.8; 47.5 91.1; 50.0 91.7; 52.5 91.4; 55.0 90.7; 57.5 89.4", "at_the_highest_stress_r2SCAN": {"space_group": "R-3m (166)", "stresses_xx_yy_zz_yz_xz_xy_GPa_tension_positive": [-0.02, -0.02, 105.3, 0.0, 0.0, 0.0], "bonds_in_the_cell_with_their_lengths_unstrained_and_here_ang": ["6 Ta–N: 2.20 to 2.54"], "structure": {"cell_ang": [[-1.42, -0.82, 3.87], [1.42, -0.82, 3.87], [0.0, 1.639, 3.87]], "atoms_ang": ["Ta 0.000 0.000 0.000", "N 0.000 0.000 5.806"]}}, "notes_on_the_results": {"doubts": ["In r²SCAN this structure is unstable, or nearly so, even with no load: its lowest phonon is 9.84i THz at q = (1, 0, 0), and its stiffness's least eigenvalue 45 GPa. So the values are those of a crystal that may distort only as far as its cell and symmetry allow.", "The peak is far out, so a distortion that the path forbids may well set in much earlier."]}, "run_times": ["r²SCAN relaxation of the crystal, in VASP (2 atoms): 257 s on 16 vCPUs (AMD EPYC).", "r²SCAN relaxations along the path, in VASP, 2 runs (2 atoms): 563 to 1,265 s each on 16 vCPUs (AMD EPYC, Intel Xeon).", "r²SCAN single point at the peak, and a trial of moments, in VASP (2 atoms): 408 s on 16 vCPUs (AMD EPYC).", "r²SCAN phonons and stiffness of the unstrained crystal, in VASP (32 atoms): 1,301 s on 32 vCPUs (AMD EPYC).", "PBEsol relaxation of the crystal, in VASP (2 atoms): 36 s on 16 vCPUs (AMD EPYC).", "PBEsol relaxations along the path, in VASP (2 atoms): 844 s on 16 vCPUs (AMD EPYC).", "RPBE relaxation of the crystal, in VASP (2 atoms): 27 s on 16 vCPUs (AMD EPYC).", "RPBE relaxations along the path, in VASP (2 atoms): 855 s on 16 vCPUs (AMD EPYC)."]}